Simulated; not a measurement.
{"series": "Ordered monolayers: R–NH₂ → RNH₂*; bare Ti(0001); 5.39 molecules per nm²", "what_changes": "the tail", "about": "These values are gathered from the members' own records, and the series may have further members that aren't given here. A pair of members is compared in the methods that have both. The methods disagree on it if two put it in opposite orders, each by more than any stated margin, and it's otherwise too close to tell if one is within that margin. Signs are counted likewise. A percentage is null where the mean size is within the margin. Agreement between methods doesn't show that they're right.", "quantities": [{"quantity": "the energy of the equation, per molecule, in eV", "methods_and_checks": ["Plane-wave PAW DFT in VASP 6.6.1, at 0 K with no vibrations. rev-vdW-DF2 relaxed the structures, and r²SCAN+rVV10, optB88-vdW and BEEF-vdW are single points on those. These calculations missed our marks against measured monolayers, as their changes of work function are off by 69 to 87%, mostly too negative, and their energies are unchecked. A second, harder search of 55 random layers found a packing over 0.1 eV lower for 3 of them, by up to 0.3 eV (16%). It moved their changes of work function, which depend strongly on the packing, by about 0.14 eV (12%) on average, and by up to 1.6 eV."], "members": [{"member": "R = butyl", "note": "A run with spin in rev-vdW-DF2, on the relaxations' k-points, kept 2.8 μB a cell, which the values leave out. ", "rev-vdW-DF2": -1.24, "r²SCAN+rVV10": -1.35, "optB88-vdW": -1.39, "BEEF-vdW": -0.97}, {"member": "R = octyl", "note": "A run with spin in rev-vdW-DF2, on the relaxations' k-points, kept 2.7 μB a cell, which the values leave out. ", "rev-vdW-DF2": -1.53, "r²SCAN+rVV10": -1.63, "optB88-vdW": -1.82, "BEEF-vdW": -1.11}, {"member": "R = dodecyl", "note": "A run with spin in rev-vdW-DF2, on the relaxations' k-points, kept 2.7 μB a cell, which the values leave out. ", "rev-vdW-DF2": -1.87, "r²SCAN+rVV10": -2.01, "optB88-vdW": -2.32, "BEEF-vdW": -1.3}, {"member": "R = octadecyl", "note": "A run with spin in rev-vdW-DF2, on the relaxations' k-points, kept 2.7 μB a cell, which the values leave out. ", "rev-vdW-DF2": -2.45, "r²SCAN+rVV10": -2.56, "optB88-vdW": -3.09, "BEEF-vdW": -1.92}], "agreement": {"margin": 0.1, "all methods": {"on_each_member's_sign": {"agree": 4, "disagree": 0}, "on_each_pair's_order": {"agree": 6, "disagree": 0}}, "r²SCAN+rVV10 against rev-vdW-DF2": {"on_each_member's_sign": {"agree": 4, "disagree": 0}, "on_each_pair's_order": {"agree": 6, "disagree": 0}, "mean_difference": -0.115, "mean_absolute_difference_as_percent_of_the_mean_size": 6.5, "mean_absolute_difference_in_changes_between_members_as_percent_of_their_mean_size": 3.0}, "optB88-vdW against rev-vdW-DF2": {"on_each_member's_sign": {"agree": 4, "disagree": 0}, "on_each_pair's_order": {"agree": 6, "disagree": 0}, "mean_difference": -0.382, "mean_absolute_difference_as_percent_of_the_mean_size": 21.6, "mean_absolute_difference_in_changes_between_members_as_percent_of_their_mean_size": 41.1}, "BEEF-vdW against rev-vdW-DF2": {"on_each_member's_sign": {"agree": 4, "disagree": 0}, "on_each_pair's_order": {"agree": 6, "disagree": 0}, "mean_difference": 0.448, "mean_absolute_difference_as_percent_of_the_mean_size": 25.2, "mean_absolute_difference_in_changes_between_members_as_percent_of_their_mean_size": 25.4}}}, {"quantity": "the change of work function, in eV"}]}